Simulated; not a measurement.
{"formula": "YCrS3", "space_group": "Pnma", "property": "altermagnetism and spin splitting", "method": {"name": "r²SCAN", "program": "dft", "known_error": "Its classing of a given order agreed with a second analysis for all 137 antiferromagnets in our tests, so it is as sure as the calculated order and structure."}, "notes": ["In the calculated order, spins are opposed in all of the Cr–Cr pairs at 3.27 Å and in none at 3.71 Å. The real crystal's pattern can be another.", "The remaining notes are on the crystal's structure and ground state.", "r²SCAN can choose the wrong magnetic order, or give one to a crystal that really has none."], "caution": "The crystal's structure or ground state is in some doubt; see the notes after the results.", "values": {"is_altermagnet": false, "largest_spin_moment_within_a_sphere_μB": 2.68, "best_other_order_less_best_altermagnet_meV_per_magnetic_atom": -9.1}, "structure": {"cell": {"a": 7.621, "b": 3.707, "c": 12.871}, "sites": [["Y", "4c", 0.0897, 0.25, 0.1717], ["Cr", "4c", 0.3443, 0.25, 0.9502], ["S", "4c", 0.1929, 0.25, 0.7891], ["S", "4c", 0.3416, 0.25, 0.5079], ["S", "4c", 0.4852, 0.25, 0.1132]], "relaxed_in": "r²SCAN", "starting_structure": "a guess, made by putting other elements into another crystal's structure, and relaxing or resizing it with learned potentials"}, "ground_state": {"method": "r²SCAN", "program": "dft", "energy_above_hull_meV_per_atom": 32, "magnetic_order": "antiferromagnetic"}, "notes_on_the_results": {"notes": ["It isn't an altermagnet, since an inversion takes one spin's atoms to the other's, which makes the two spins' bands the same at every k-point. Of the orders that were searched, the best altermagnet lies 9.1 meV per Cr higher.", "The remaining notes are on the crystal's structure and ground state.", "Without a U, the gap in r²SCAN of a compound with moments on an open d shell can be several times too narrow."]}}